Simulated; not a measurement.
{"formula": "La3GdN4", "space_group": "P1", "property": "magnetic ground state among collinear orders", "method": {"name": "r²SCAN", "program": "dft", "known_error": "On compounds whose moments are Gd's in our tests, it told rightly whether a magnet has a net moment or is an antiferromagnet in 74 of 88, and gave a net moment to 14 of the 68 antiferromagnets. Its competing phases and elements may have used any of our builds. Put on one zero, their energies agreed within 0.13 meV per atom in nine of ten, but about one magnetic run in fifty ended in another state."}, "notes": ["The moments are spins alone, and a site's is that within a sphere whose radius is about 0.4 of its atom's shortest bond.", "A label such as Gd1 counts that element's sites, in the structure's order."], "caution": "Some of these results are doubtful; see the notes after them.", "values": {"magnetic_order": "ferromagnetic", "kind_of_order_is_decided_in_this_method": false, "net_moment_μB_per_formula_unit": 7.0, "magnetisation_T": 0.57, "site_moments_μB": {"Gd1": 6.89, "Gd2": 6.89, "N1": -0.03, "N3": -0.04, "N4": -0.05, "N5": -0.03, "N6": -0.04, "N7": -0.05}, "list_of_orders": [{"order": "spins opposed in none of the Gd1–Gd2 pairs at 3.64 Å, none at 3.65 Å, half of the Gd1–Gd1 pairs at 6.35 Å and none of the Gd1–Gd2 pairs at 6.50 Å", "energy_meV_per_magnetic_atom": -0.1}, {"order": "spins opposed in none of the Gd1–Gd2 pairs at 3.64 Å, none at 3.65 Å, half of the Gd1–Gd1 pairs at 6.35 Å and all of the Gd1–Gd2 pairs at 6.50 Å", "energy_meV_per_magnetic_atom": -0.1}, {"order": "spins opposed in none of the Gd1–Gd2 pairs at 3.64 Å, none at 3.65 Å, none of the Gd1–Gd1 pairs at 6.35 Å and all of the Gd1–Gd2 pairs at 6.50 Å", "energy_meV_per_magnetic_atom": -0.1}, {"order": "parallel spins", "energy_meV_per_magnetic_atom": 0}, {"order": "spins opposed in all of the Gd1–Gd2 pairs at 3.64 Å, none at 3.65 Å, half of the Gd1–Gd1 pairs at 6.35 Å and none of the Gd1–Gd2 pairs at 6.50 Å", "energy_meV_per_magnetic_atom": 0.8}]}, "structure": {"cell": {"a": 6.344, "b": 6.352, "c": 7.482, "alpha": 90.3, "beta": 90.3, "gamma": 108.05}, "sites": [["La", "1a", 0, 0, 0], ["La", "1a", -0.0027, 0.4975, 0.7503], ["La", "1a", 0.4966, 0.4973, 0.5058], ["La", "1a", 0.4997, 0.9993, 0.2562], ["La", "1a", 0.5025, 0.5027, 0.9983], ["La", "1a", 1.0018, 0.5024, 0.2575], ["Gd", "1a", 0.0009, 0.9993, 0.5082], ["Gd", "1a", 0.5011, 0, 0.7479], ["N", "1a", 0.2058, 0.2095, 0.2703], ["N", "1a", 0.217, 0.7142, 0.0064], ["N", "1a", 0.2218, 0.7324, 0.5073], ["N", "1a", 0.2236, 0.2122, 0.7443], ["N", "1a", 0.7073, 0.2108, -0.0077], ["N", "1a", 0.7209, 0.7316, 0.7545], ["N", "1a", 0.7223, 0.2107, 0.5175], ["N", "1a", 0.7182, 0.7155, 0.2562]], "relaxed_in": "r²SCAN", "starting_structure": "a guess, made by putting other elements into another crystal's structure, and relaxing or resizing it with learned potentials"}, "ground_state": {"method": "r²SCAN", "program": "dft", "energy_above_hull_meV_per_atom": 23}, "notes_on_the_results": {"notes": ["By their coarse meshes of k-points, the list's energies can be several meV off.", "The lowest orders that were compared lie within 1 meV per magnetic atom of each other, so in this method the crystal would order only below about 10 K, if at all, unless other pairs of spins couple more strongly.", "The crystal's structure is within 0.1 Å of space group Pc.", "The magnetic order is undecided, since the lowest states are too close to rank with confidence. One of them has opposed spins and no net moment, and the values are for another.", "No state is clearly lower than this one, of those found from 16 collinear starts. The list's distances and energies, per Gd, are from rougher runs with fewer k-points, on the structure relaxed from parallel spins. With the two compared states relaxed and with the full k-points, the best other state lies 0.1 meV per Gd lower. That is so slight that parallel spins are shown by convention. The gap depends on the order: in r²SCAN and on the same k-points, another state, with opposed spins and no net moment, has a gap that is 0.09 eV wider. The list leaves out further states, from +0.8 up.", "At its size, the gap in r²SCAN is typically 20 to 40% too narrow, by our tests, and can be under half the real one."]}}